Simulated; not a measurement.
{"series": "Adsorption of N on monoclinic HfO₂(-111)", "what_changes": "how the surface is ended", "about": "These values are gathered from the members' own records, and the series may have further members that aren't given here. A pair of members is compared in the methods that have both. The methods disagree on it if two put it in opposite orders, each by more than any stated margin, and it's otherwise too close to tell if one is within that margin. Signs are counted likewise. A percentage is null where the mean size is within the margin. Agreement between methods doesn't show that they're right.", "quantities": [{"quantity": "adsorption energy, in eV", "methods_and_checks": ["Plane-wave PAW DFT, with one adsorbate in a periodic slab's cell. A learned potential proposed the poses, r²SCAN+rVV10 relaxed the best, and the other functionals took its lowest structure, which they relaxed again on metals and left as it was elsewhere, so another form may be lower in them. Each value is for the lowest structure found in which the adsorbate stays whole, counted from the clean slab and the free adsorbate, and is negative for binding. A member that reacted in every start, or in effect in its lowest structure, is missing. Reactions weren't searched for and no barrier was calculated, so a member with no remark on a lower product may be only metastable too. Members can also differ in their cell, as each one's coverage shows, and unlike surfaces in their slab's thickness and in how fully they're ended."], "members": [{"member": "bare monoclinic HfO₂(-111)", "note": "0.8 per nm²; N bonded to the surface's Hf at 2.07 Å, with 1 Hf–O bond of the slab opened; its class is unchecked against measurements", "r²SCAN+rVV10": -1.96, "rev-vdW-DF2": -2.31, "RPBE-D3": -2.12, "HSE06-D3": -2.05, "ωB97M-V": -1.81}, {"member": "chlorinated monoclinic HfO₂(-111), with 2.3 terminal Cl and 6.9 bridging Cl per nm²", "note": "0.8 per nm²; N bonded to the surface's Hf at 2.18 Å; the search also met a lower product of a reaction, at -1.70 eV in r²SCAN+rVV10; its class is unchecked against measurements", "r²SCAN+rVV10": -0.84, "rev-vdW-DF2": -1.21, "RPBE-D3": -1.01, "HSE06-D3": -0.83, "ωB97M-V": -0.69}, {"member": "fluorinated monoclinic HfO₂(-111), with 18.3 F per nm²", "note": "0.8 per nm²; N bonded to the surface's Hf at 2.16 Å, with 4 Hf–O and 1 Hf–F bonds of the slab opened, reaching below the outermost atoms; counted from a metastable form of the clean slab; its class is unchecked against measurements", "r²SCAN+rVV10": -0.61, "rev-vdW-DF2": -1.11, "RPBE-D3": -1.19, "HSE06-D3": -0.73, "ωB97M-V": -0.44}, {"member": "hydroxylated monoclinic HfO₂(-111), with 2.3 terminal OH and 2.3 bridging OH per nm²", "note": "0.8 per nm²; N bonded to the surface's Hf at 2.20 Å, with 2 Hf–O bonds of the slab opened, reaching below the outermost atoms; its class is unchecked against measurements", "r²SCAN+rVV10": -1.66, "rev-vdW-DF2": -2.0, "RPBE-D3": -1.8, "HSE06-D3": -1.72, "ωB97M-V": -1.5}, {"member": "hydroxylated monoclinic HfO₂(-111), with 2.3 terminal OH, 2.3 bridging OH and 2.3 H₂O per nm²", "note": "0.8 per nm²; N bonded to the surface's Hf at 2.18 Å, with 2 Hf–O bonds of the slab opened, reaching below the outermost atoms; the search also met a lower product of a reaction, at -1.92 eV in r²SCAN+rVV10; its class is unchecked against measurements", "r²SCAN+rVV10": -1.52, "rev-vdW-DF2": -1.86, "RPBE-D3": -1.67, "HSE06-D3": -1.58, "ωB97M-V": -1.37}], "agreement": {"margin": 0.05, "all methods": {"on_each_member's_sign": {"agree": 5, "disagree": 0}, "on_each_pair's_order": {"agree": 9, "disagree": 1}}, "rev-vdW-DF2 against r²SCAN+rVV10": {"on_each_member's_sign": {"agree": 5, "disagree": 0}, "on_each_pair's_order": {"agree": 10, "disagree": 0}, "mean_difference": -0.38, "mean_absolute_difference_as_percent_of_the_mean_size": 28.8, "mean_absolute_difference_in_changes_between_members_as_percent_of_their_mean_size": 9.9}, "RPBE-D3 against r²SCAN+rVV10": {"on_each_member's_sign": {"agree": 5, "disagree": 0}, "on_each_pair's_order": {"agree": 9, "disagree": 1}, "mean_difference": -0.24, "mean_absolute_difference_as_percent_of_the_mean_size": 18.2, "mean_absolute_difference_in_changes_between_members_as_percent_of_their_mean_size": 25.6}, "HSE06-D3 against r²SCAN+rVV10": {"on_each_member's_sign": {"agree": 5, "disagree": 0}, "on_each_pair's_order": {"agree": 10, "disagree": 0}, "mean_difference": -0.064, "mean_absolute_difference_as_percent_of_the_mean_size": 5.2, "mean_absolute_difference_in_changes_between_members_as_percent_of_their_mean_size": 8.2}, "ωB97M-V against r²SCAN+rVV10": {"on_each_member's_sign": {"agree": 5, "disagree": 0}, "on_each_pair's_order": {"agree": 10, "disagree": 0}, "mean_difference": 0.156, "mean_absolute_difference_as_percent_of_the_mean_size": 11.8, "mean_absolute_difference_in_changes_between_members_as_percent_of_their_mean_size": 1.4}}}]}